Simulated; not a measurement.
{"formula": "La3B4", "space_group": "Immm", "property": "orbital make-up of the electronic states", "method": {"name": "r²SCAN, with Löwdin's projections of the states", "program": "our DFT code", "known_error": "In our tests on 61 crystals, our DFT code and VASP agreed within 0.05 eV on a centre and 1 point on a share nine times in ten, but another choice of orbitals often changes a share by 10 to 60% of itself, and typically moves a centre by 0.1 eV, or by 0.3 for an early metal's d and 0.7 for a metal's p."}, "notes": ["Our DFT code projects the states on free atoms' orbitals, made orthogonal by Löwdin's method, and our own script averages over energy, so counts and shares are approximate.", "A shell's centre is the mean energy of the middle 80% of its filled states, over all its element's atoms, and its marks are the means around their 10% and 90% points. Its count includes its share of the bonds, so a formally empty shell has one too.", "Energies are from the Fermi level, and states are counted down to −12 eV, or −17 for La 5d and B 2p. A shell may have gaps between its marks, so its centre is a mean and needn't be a level. Weight in a distant band can pull a mark far out, and the centre too.", "Densities of states are of both spins, and are converged to about 5%, except beside narrow peaks and in dips. Those at the Fermi level are averaged over about 0.1 eV, so beside a steep edge they take in its tail.", "The rest of the states lies in shells that aren't named, such as most elements' outer s, or in no orbital, as between the atoms. Most metals' empty p shells aren't projected on, so their neighbours' counts and shares take in part of that weight.", "The d shell of La is wide enough to take in part of the neighbours' states, so its weight in the filled states and at the Fermi level can be too high.", "The f shell of La is empty in the free atom, so its count is mixed in from other states, and its weight in the filled states and at the Fermi level depends much on the projection."], "caution": "The crystal's structure or ground state is in some doubt; see the notes after the results.", "values": {"filled_shells": {"La 5d": {"electrons_per_atom": 2.1, "centre_eV": -1.89, "lower_mark_eV": -7.0, "upper_mark_eV": -0.3}, "La 4f": {"electrons_per_atom": 0.1, "centre_eV": -1.68, "lower_mark_eV": -5.7, "upper_mark_eV": -0.2}, "B 2p": {"electrons_per_atom": 2.4, "centre_eV": -3.54, "lower_mark_eV": -7.9, "upper_mark_eV": -1.3}}, "states_at_the_fermi_level_per_eV_per_atom": 0.53, "mean_states_per_eV_per_atom_in_ranges_from_the_fermi_level": {"−1.5 to 0 eV": 0.47, "−0.3 to 0 eV": 0.5, "0 to 0.3 eV": 0.65, "0 to 1.5 eV": 0.64}, "shares_at_the_fermi_level_percent": {"La 5d": 66, "B 2p": 18, "La 4f": 8, "the rest": 8}, "states_at_the_fermi_level_per_eV_per_atom_of_its_element": {"La 5d": 0.83, "La 4f": 0.1, "B 2p": 0.16}}, "structure": {"cell": {"a": 3.179, "b": 3.896, "c": 22.251}, "sites": [["La", "2a", 0, 0, 0], ["La", "4j", 0.5, 0, 0.1659], ["B", "4i", 0, 0, 0.4224], ["B", "4j", 0.5, 0, 0.4042]], "relaxed_in": "r²SCAN", "starting_structure": "a guess, made by putting other elements into a known structure and scaling its cell"}, "ground_state": {"method": "r²SCAN", "program": "our DFT code", "energy_above_hull_meV_per_atom": 58, "magnetic_order": "ferrimagnetic"}, "notes_on_the_results": {"notes": ["Within 1.5 eV of the Fermi level the density of states, per eV and atom and averaged over about 0.1 eV, is highest (0.84) at the upper end of that range. Within 1.5 eV of the Fermi level it is lowest (0.27) at −1.35 eV.", "The remaining notes are on the crystal's structure and ground state.", "The crystal's relaxation moved far from the starting structure.", "DFT often gives a metal weak moments that the real one lacks, so this one's may not be real."]}, "run_times": {"this_property": ["Our DFT code, r²SCAN single point with density of states (7 atoms, 11×11×11 k-mesh, 21×21×21 k-mesh for the density of states, spin-polarised): 3.0 min on 16 vCPUs (AMD EPYC)."]}}